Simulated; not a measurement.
{"material": "amorphous Si₅₆Al₂₅Y₁₉ oxynitride with 24% N", "family": "silicate, aluminate and oxynitride glasses", "design": {"Al": 25, "Mg": 0, "Sr": 0, "La": 0, "Y": 19, "Sc": 0, "Ta": 0, "Ti": 0, "nitrogen": 24}, "nominal_atomic_percent": {"Si": 21.63, "Al": 9.65, "Y": 7.34, "O": 46.65, "N": 14.73}, "method": "One small cell of this glass, which a learned potential quenched from the melt. r²SCAN in the DFT code relaxed the atoms without spin, in a cell whose volume the potential had set, and HSE06 was run on the result. A gap lies between a cell's highest filled and lowest empty levels at Γ, so tail and defect states count. The formation energy is from the elements' crystals and O₂ and N₂ molecules, with no correction. The quench is many orders of magnitude faster than any real melt's, and the glass has no hydrogen or pores, so a deposited film may be denser or lighter. This composition may crystallise, unmix or lose nitrogen when it is really melted.", "check_against_measurements": "None of these values has been checked against measurements.", "atoms_in_the_cell": {"Al": 8, "N": 12, "O": 39, "Si": 18, "Y": 6}, "shows_crystalline_order": false, "formation_energy_ev_per_atom": -2.621, "r2scan_gap_ev": 4.024, "hse06_gap_ev": 4.954, "relaxation": {"converged": true, "steps": 8, "energy_change_ev": -0.096, "largest_force_left_ev_per_angstrom": 0.024}, "structure_from_the_learned_potential": {"cubic_cell_side_angstrom": 10.197, "positions_angstrom": {"Al": [[4.961, 4.29, 4.977], [2.18, 4.755, 6.736], [3.276, 6.849, 5.592], [2.715, 0.931, 2.029], [6.723, 3.818, 0.545], [6.008, 6.508, 6.828], [8.943, 1.969, 3.944], [9.817, 3.995, 6.32]], "N": [[4.916, 9.997, 4.086], [3.904, 9.742, 1.489], [1.494, 0.088, 0.863], [6.511, 4.923, 5.878], [7.466, 6.037, 3.404], [9.594, 1.35, 2.303], [5.31, 2.807, 1.094], [4.918, 4.673, 3.146], [6.161, 5.54, 0.878], [9.834, 7.378, 8.248], [0.334, 8.77, 3.108], [9.758, 0.673, 4.989]], "O": [[5.402, 7.521, 2.555], [9.091, 2.632, 7.298], [9.025, 5.871, 5.828], [3.211, 2.503, 2.644], [5.637, 6.236, 8.606], [7.618, 9.276, 4.475], [0.563, 3.504, 1.209], [6.573, 9.796, 2.286], [2.809, 8.371, 9.342], [4.771, 7.454, 6.123], [1.859, 9.431, 5.632], [7.397, 7.522, 7.139], [9.141, 9.27, 0.862], [2.384, 7.227, 4.151], [3.524, 5.074, 5.585], [4.993, 2.64, 5.613], [8.286, 5.536, 9.42], [9.997, 0.18, 8.165], [0.813, 5.892, 2.477], [1.215, 3.703, 5.766], [3.727, 1.86, 9.509], [1.182, 2.385, 8.799], [8.735, 3.69, 4.763], [2.267, 7.624, 1.464], [0.916, 5.735, 10.059], [2.327, 6.57, 7.171], [6.281, 3.101, 9.003], [9.117, 1.888, 9.844], [9.491, 8.534, 6.003], [8.159, 3.481, 1.432], [0.191, 4.822, 7.814], [2.889, 1.347, 7.167], [7.179, 7.857, 0.057], [7.206, 1.608, 4.211], [6.154, 0.605, 9.455], [1.907, 0.651, 3.597], [2.97, 4.684, 1.11], [7.611, 0.306, 6.842], [3.026, 4.036, 8.157]], "Si": [[4.99, 9.137, 2.586], [5.335, 1.927, 9.846], [9.421, 2.557, 1.133], [0.065, 10.043, 1.738], [1.45, 7.385, 2.873], [7.821, 5.168, 4.794], [5.958, 5.897, 2.555], [6.528, 0.193, 3.875], [6.84, 6.368, 9.778], [2.628, 9.017, 0.642], [0.859, 9.893, 4.428], [1.309, 4.912, 1.253], [8.936, 7.236, 6.827], [4.151, 3.654, 1.989], [8.584, 9.89, 5.698], [2.732, 2.397, 8.351], [9.871, 5.855, 8.941], [9.947, 1.775, 8.432]], "Y": [[6.794, 2.469, 6.87], [1.341, 8.835, 7.66], [3.37, 6.131, 9.244], [7.943, 9.604, 9.153], [3.428, 1.178, 5.135], [8.006, 8.056, 2.357]]}}, "structure_relaxed_by_dft": {"cubic_cell_side_angstrom": 10.197, "positions_angstrom": {"Al": [[4.969, 4.276, 4.974], [2.193, 4.741, 6.725], [3.293, 6.837, 5.588], [2.716, 0.929, 2.041], [6.692, 3.799, 0.57], [6.016, 6.518, 6.794], [8.952, 1.975, 3.94], [9.854, 3.949, 6.311]], "N": [[4.922, 10.036, 4.06], [3.917, 9.764, 1.474], [1.504, 0.069, 0.867], [6.527, 4.911, 5.863], [7.465, 6.031, 3.39], [9.579, 1.342, 2.295], [5.3, 2.768, 1.15], [4.909, 4.689, 3.149], [6.134, 5.533, 0.858], [9.858, 7.376, 8.218], [0.318, 8.774, 3.105], [9.766, 0.698, 5.002]], "O": [[5.456, 7.552, 2.538], [9.085, 2.634, 7.305], [9.046, 5.9, 5.799], [3.177, 2.513, 2.678], [5.648, 6.221, 8.573], [7.62, 9.303, 4.462], [0.533, 3.516, 1.212], [6.6, 9.831, 2.27], [2.824, 8.328, 9.36], [4.796, 7.458, 6.062], [1.83, 9.41, 5.65], [7.404, 7.529, 7.146], [9.14, 9.252, 0.844], [2.354, 7.207, 4.174], [3.54, 5.065, 5.588], [4.979, 2.633, 5.631], [8.29, 5.535, 9.391], [9.973, 0.198, 8.185], [0.795, 5.895, 2.479], [1.251, 3.664, 5.766], [3.726, 1.861, 9.511], [1.178, 2.393, 8.815], [8.777, 3.695, 4.762], [2.293, 7.63, 1.511], [0.908, 5.739, 10.055], [2.364, 6.55, 7.185], [6.258, 3.1, 9.044], [9.093, 1.918, 9.847], [9.479, 8.566, 6.011], [8.134, 3.483, 1.46], [0.2, 4.809, 7.795], [2.854, 1.301, 7.192], [7.184, 7.844, 0.031], [7.216, 1.644, 4.21], [6.147, 0.599, 9.492], [1.919, 0.613, 3.603], [2.944, 4.669, 1.104], [7.587, 0.315, 6.835], [3.042, 4.008, 8.133]], "Si": [[5.024, 9.172, 2.56], [5.316, 1.917, 9.878], [9.393, 2.563, 1.139], [0.06, 10.038, 1.716], [1.442, 7.38, 2.887], [7.845, 5.172, 4.786], [5.955, 5.902, 2.544], [6.536, 0.232, 3.859], [6.839, 6.355, 9.76], [2.648, 8.998, 0.655], [0.85, 9.886, 4.436], [1.289, 4.923, 1.252], [8.944, 7.251, 6.809], [4.137, 3.644, 2.016], [8.578, 9.916, 5.697], [2.726, 2.381, 8.355], [9.879, 5.851, 8.915], [9.937, 1.791, 8.451]], "Y": [[6.775, 2.495, 6.886], [1.339, 8.88, 7.691], [3.404, 6.098, 9.232], [7.907, 9.593, 9.12], [3.414, 1.172, 5.146], [8.013, 8.086, 2.376]]}}, "run_times": ["a learned potential's quench at 7 K/ps in LAMMPS, 4 melts to a run, 4 runs (399 to 401 atoms): 3,061 to 3,170 s each on 4 vCPUs (Intel Xeon).", "a learned potential's quench of 6 small cells in LAMMPS (80 atoms): 251 s on 4 vCPUs (AMD EPYC).", "r²SCAN relaxation, 6 runs (80 to 83 atoms): 24 to 38 s each on 16 vCPUs (AMD EPYC, Intel Xeon).", "r²SCAN single point, 6 runs (80 to 83 atoms): 5 to 42 s each on 16 vCPUs (AMD EPYC, Intel Xeon).", "HSE06 single point, 6 runs (80 to 83 atoms): 13 to 46 s each on 16 vCPUs (AMD EPYC, Intel Xeon)."]}